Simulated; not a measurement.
{"material": "Fm-3m HfO₂(111) on P4₂/mnm MgF₂(100)", "family": "junctions of semiconductors and insulators", "design": {"substrate": "MgF2", "film": "HfO2 Fm-3m", "fit": 1}, "method": "One abrupt interface between two stoichiometric slabs in vacuum, at 0 K, with the film strained to the substrate. Indices are on the axes of each space group's standard setting. Each crystal was relaxed beforehand in r²SCAN+rVV10 in VASP. The learned potential PET-MAD ranked its faces and endings, and with D3 chose the arrangement, and but for magnetic metals and some other magnets set the film's thinning and inner displacements and each slab's far face, which DFT holds as they are. r²SCAN+rVV10 in our DFT code (PAW, 480 eV, dipole correction) relaxed up to 6 Å on each side of the interface, and the same atoms of each slab alone, for up to three pairs of endings. The values are those of the pair with the highest work of separation less the cost of its two cuts, which is the potential's less what the bare slabs gain in DFT. Band edges are those of the unstrained bulk crystals in HSE06, plus any spin–orbit shift from r²SCAN in VASP, lined up by the atoms' potentials in each slab's middle, and followed to the interface along any field there.", "check_against_measurements": {"summary": "The valence offsets were compared with published measurements on 103 pairs, whatever face was measured, and the conduction offsets on 40, many of them derived from measured gaps. They were 0.91 and 0.93 eV off (root mean square). Half of the valence offsets were within 0.38 eV, but 19 missed by over 1 eV, and the worst by 3.9 eV. Sorted afterwards, those with a face that is said to be made neutral by a partly filled plane, or with a warning of a field, did no better than predicting no change, and those with a gap of over 6 eV were about 1.2 eV off. The work and the dipole are unchecked. About a fifth of the library was added after this comparison: most of its magnets, ordered alloys and semimetals, every crystal of over 24 atoms, and those with Pr, Nd or a noble gas.", "properties": {"valence offset": {"bar": "missed, with a mean error in a change of 0.92 eV, against a bar of 0.35 and 1.76 for predicting no change", "least_change_taken_as_resolved": "0.95 eV"}, "conduction offset": {"bar": "missed, with a mean error in a change of 0.70 eV, against a bar of 0.35 and 1.42 for predicting no change", "least_change_taken_as_resolved": "0.95 eV"}}}, "known_limit": "Our DFT code often warns that a k-mesh, which is shifted off Γ, lacks the crystal's symmetry. For 107 bulk crystals with that warning, the HSE06 gaps were within 0.1 eV of VASP's. Its effect on the slabs is untested.", "warnings": ["Nothing tests how far the two crystals would react in time, or whether this interface could be grown. Other faces, endings or oxygen contents can give very different values."], "caution": "Some of these results are doubtful; see the notes after them.", "substrate": {"formula": "MgF2", "space_group": "P4_2/mnm", "lattice_lengths_A": [4.586, 4.586, 3.027], "face": "(100)", "cells_in_the_ending": 1, "outer_planes_before_relaxing": "F, Mg at 0.9 Å, F at 1.8 Å, F at 2.3 Å", "on_the_relaxed_bare_face": "each element's outermost atom lies at a depth of 0.0 Å for F and 1.0 Å for Mg", "hse06_gap_eV": 9.63, "r2scan_rvv10_gap_without_spin_orbit_coupling_eV": 8.14, "spin_orbit_coupling_included": false, "bare_ionisation_energy_eV": 11.62, "bare_electron_affinity_eV": 1.98}, "film": {"formula": "HfO2", "space_group": "Fm-3m", "lattice_lengths_A": [5.038, 5.038, 5.038], "face": "(111)", "cells_in_the_ending": 1, "outer_planes_before_relaxing": "O, Hf at 0.7 Å, O at 1.5 Å, O at 2.9 Å", "on_the_relaxed_bare_face": "each element's outermost atom lies at a depth of 0.0 Å for O and 0.8 Å for Hf", "note": "The lattice lengths are the unstrained crystal's, and the bare levels the strained film's.", "hse06_gap_eV": 5.43, "r2scan_rvv10_gap_without_spin_orbit_coupling_eV": 4.29, "spin_orbit_coupling_included": true, "bare_ionisation_energy_eV": 7.86, "bare_electron_affinity_eV": 2.43}, "fit": "5 cells of HfO₂(111) on 4 of MgF₂(100), with [1-21] along [001], in 55.5 Å² and 201 atoms; the film is strained by +3.0% and −1.9% in the plane and −0.4% along its normal", "values": {"valence_offset_eV": 3.06, "conduction_offset_eV": -1.14, "work_of_separation_J_per_m2": 1.32, "shortest_distance_across_A": 1.98, "interface_dipole_eV": -0.69, "alignment": "straddling (type I), with the lower conduction edge in HfO₂ and the higher valence edge in HfO₂"}, "standard_errors": {}, "definitions": {"valence_offset_eV": "The film's valence edge less the substrate's.", "conduction_offset_eV": "The film's conduction edge less the substrate's.", "work_of_separation_J_per_m2": "The energy to part the interface into two relaxed slabs, with the film still strained.", "shortest_distance_across_A": "The shortest distance between an atom of the substrate and one of the film.", "interface_dipole_eV": "How far joining raises the film's levels against the substrate's, from where a common vacuum level puts them."}, "search": ["the learned potential PET-MAD, with D3's dispersion, relaxed 32 placings, and has a work of separation of 1.31 J/m² for this one", "MgF₂ ends, before relaxing and in one cell of its face, in F, Mg at 0.9 Å, F at 1.8 Å, F at 2.3 Å", "HfO₂ ends, before relaxing and in one cell of its face, in O, Hf at 0.7 Å, O at 1.5 Å, O at 2.9 Å"], "other_endings": [], "bonding": "shortest distance across 1.98 Å (O–Mg, the film's atom first); contacts within 1.17 times their covalent radii and 0.7 Å of both atoms' shortest: O–Mg 7.2 per nm² at 1.98–2.14 Å, Hf–F 7.2 per nm² at 2.07–2.42 Å", "structure": {"cell_A": [[-6.053, 0.0, 0.0], [-3.027, -9.173, 0.0], [0.0, 0.0, 51.84]], "symbols": "F Mg F F Mg F F Mg F F Mg F F Mg F F Mg F F Mg F F Mg F F Mg F F Mg F F Mg F F Mg F F Mg F F Mg F F Mg F F Mg F F Mg F F Mg F F Mg F F Mg F F Mg F F Mg F F Mg F F Mg F F Mg F F Mg F F Mg F F Mg F F Mg F F Mg F F Mg F F Mg F O Hf O O Hf O O Hf O O Hf O O Hf O O Hf O O Hf O O Hf O O Hf O O Hf O O Hf O O Hf O O Hf O O Hf O O Hf O O Hf O O Hf O O Hf O O Hf O O Hf O O Hf O O Hf O O Hf O O Hf O O Hf O O Hf O O Hf O O Hf O O Hf O O Hf O O Hf O O Hf O O Hf O O Hf O O Hf O", "substrate_atoms": 96, "positions_from_the_learned_potential_A": [[-6.05, -2.95, 6.82], [-4.54, -2.35, 7.8], [-6.05, -1.28, 8.65], [-4.54, -3.63, 9.26], [-6.05, -4.58, 10.14], [-4.54, -0.93, 11.03], [-6.05, -3.21, 11.55], [-4.54, -2.29, 12.45], [-6.05, -1.39, 13.35], [-4.54, -3.68, 13.84], [-6.05, -4.59, 14.74], [-4.54, -0.9, 15.65], [-6.05, -3.2, 16.13], [-4.54, -2.29, 17.04], [-6.05, -1.39, 17.94], [-4.54, -3.68, 18.42], [-6.05, -4.59, 19.33], [-4.53, -0.94, 20.21], [-6.05, -3.24, 20.77], [-4.55, -2.31, 21.66], [-6.02, -1.28, 22.45], [-4.62, -3.65, 23.2], [-6.1, -4.73, 24.02], [-4.51, -0.89, 24.68], [-3.03, -2.95, 6.82], [-1.51, -2.35, 7.8], [-3.03, -1.28, 8.65], [-1.51, -3.63, 9.26], [-3.03, -4.58, 10.14], [-1.51, -0.93, 11.03], [-3.03, -3.21, 11.55], [-1.51, -2.29, 12.45], [-3.03, -1.39, 13.35], [-1.51, -3.68, 13.84], [-3.03, -4.59, 14.74], [-1.51, -0.9, 15.65], [-3.03, -3.2, 16.13], [-1.51, -2.29, 17.04], [-3.03, -1.39, 17.94], [-1.51, -3.68, 18.42], [-3.03, -4.59, 19.33], [-1.51, -0.94, 20.22], [-3.03, -3.26, 20.79], [-1.49, -2.31, 21.66], [-3.02, -1.37, 22.48], [-1.5, -3.67, 23.12], [-3.09, -4.53, 23.99], [-1.37, -1.17, 24.57], [-6.05, -7.53, 6.82], [-4.54, -6.94, 7.8], [-6.05, -5.86, 8.65], [-4.54, -8.22, 9.26], [-6.05, -9.17, 10.14], [-4.54, -5.51, 11.03], [-6.05, -7.8, 11.55], [-4.54, -6.88, 12.45], [-6.05, -5.97, 13.35], [-4.54, -8.27, 13.84], [-3.03, 0.0, 14.74], [-4.54, -5.49, 15.65], [-6.05, -7.78, 16.13], [-4.54, -6.88, 17.04], [-6.05, -5.97, 17.94], [-4.54, -8.27, 18.42], [-3.03, 0.0, 19.33], [-4.54, -5.51, 20.21], [-6.05, -7.8, 20.74], [-4.54, -6.85, 21.63], [-6.07, -5.93, 22.5], [-4.53, -8.21, 23.06], [-2.98, -0.02, 23.85], [-4.62, -5.91, 24.8], [-3.03, -7.53, 6.82], [-7.57, -6.94, 7.8], [-3.03, -5.86, 8.65], [-7.57, -8.22, 9.26], [-3.03, -9.17, 10.14], [-7.57, -5.51, 11.03], [-3.03, -7.8, 11.55], [-7.57, -6.88, 12.45], [-3.03, -5.97, 13.35], [-7.57, -8.27, 13.84], [0.0, 0.0, 14.74], [-7.57, -5.49, 15.65], [-3.03, -7.78, 16.13], [-7.57, -6.88, 17.04], [-3.03, -5.97, 17.94], [-7.57, -8.27, 18.42], [0.0, 0.0, 19.33], [-7.57, -5.5, 20.21], [-3.03, -7.8, 20.75], [-7.58, -6.84, 21.62], [-3.05, -5.89, 22.51], [-7.5, -8.13, 23.07], [-9.03, -9.06, 23.92], [-7.77, -5.58, 24.86], [-6.56, -3.2, 45.02], [-4.62, -3.21, 44.22], [-5.56, -5.04, 43.5], [-4.64, -3.2, 42.1], [-5.63, -5.04, 41.36], [-6.64, -3.2, 40.64], [-5.7, -5.04, 39.18], [-6.7, -3.2, 38.46], [-4.67, -3.2, 37.73], [-6.71, -3.2, 36.28], [-4.68, -3.2, 35.56], [-5.67, -5.04, 34.84], [-4.69, -3.2, 33.38], [-5.69, -5.03, 32.66], [-6.68, -3.2, 31.94], [-5.73, -5.04, 30.52], [-6.75, -3.16, 29.79], [-4.81, -3.37, 28.83], [-1.35, -3.03, 27.81], [-4.57, -3.11, 26.83], [-6.03, -4.03, 25.87], [-3.54, -5.04, 45.02], [-7.64, -5.04, 44.22], [-2.54, -6.87, 43.5], [-7.66, -5.04, 42.1], [-2.6, -6.87, 41.36], [-3.61, -5.04, 40.64], [-2.68, -6.87, 39.18], [-3.67, -5.03, 38.46], [-7.69, -5.04, 37.73], [-3.69, -5.04, 36.28], [-7.71, -5.03, 35.56], [-2.65, -6.87, 34.84], [-1.67, -5.04, 33.38], [-2.66, -6.87, 32.66], [-3.66, -5.04, 31.94], [-2.73, -6.87, 30.52], [-3.73, -5.1, 29.78], [-1.7, -5.12, 29.01], [-3.67, -5.24, 27.25], [-1.65, -4.82, 26.89], [-3.01, -7.93, 25.69], [-3.54, -8.71, 45.02], [-7.64, -8.71, 44.22], [-5.56, -1.37, 43.5], [-7.66, -8.7, 42.1], [-5.63, -1.37, 41.36], [-3.61, -8.7, 40.64], [-5.7, -1.37, 39.18], [-3.67, -8.7, 38.46], [-7.69, -8.7, 37.73], [-3.69, -8.7, 36.28], [-7.71, -8.7, 35.56], [-5.67, -1.37, 34.84], [-7.72, -8.7, 33.38], [-5.69, -1.37, 32.66], [-3.66, -8.7, 31.94], [-5.54, -1.37, 30.46], [-3.74, -8.69, 29.74], [-7.86, -8.48, 28.78], [-4.31, -8.85, 27.75], [-7.61, -8.78, 26.76], [-5.72, -1.39, 26.73], [-6.56, -6.87, 45.02], [-4.62, -6.88, 44.22], [-5.56, -8.71, 43.5], [-4.64, -6.87, 42.1], [-5.63, -8.7, 41.36], [-6.64, -6.87, 40.64], [-5.7, -8.7, 39.18], [-6.7, -6.87, 38.46], [-4.67, -6.87, 37.73], [-6.71, -6.87, 36.28], [-4.68, -6.87, 35.56], [-5.67, -8.7, 34.84], [-4.69, -6.87, 33.38], [-5.69, -8.7, 32.66], [-6.68, -6.87, 31.94], [-5.88, -8.64, 30.44], [-6.74, -6.83, 29.78], [-4.74, -6.8, 28.97], [-6.69, -6.66, 27.17], [-4.66, -7.08, 26.75], [-5.81, -8.63, 25.77], [-3.54, -1.37, 45.02], [-1.59, -1.37, 44.22], [-2.54, -3.2, 43.5], [-1.61, -1.37, 42.1], [-2.6, -3.2, 41.36], [-3.61, -1.37, 40.64], [-2.68, -3.2, 39.18], [-3.67, -1.37, 38.46], [-1.64, -1.37, 37.73], [-3.69, -1.37, 36.28], [-1.65, -1.37, 35.56], [-2.65, -3.2, 34.84], [-1.67, -1.37, 33.38], [-2.66, -3.2, 32.66], [-3.66, -1.37, 31.94], [-2.83, -3.27, 30.44], [-3.62, -1.39, 29.78], [-1.61, -1.35, 29.64], [-3.47, -1.34, 27.65], [-1.67, -1.37, 26.62], [-2.87, -3.25, 25.73]], "relaxed_positions_A": [[-6.05, -2.95, 6.82], [-4.54, -2.35, 7.8], [-6.05, -1.28, 8.65], [-4.54, -3.63, 9.26], [-6.05, -4.58, 10.14], [-4.54, -0.93, 11.03], [-6.05, -3.21, 11.55], [-4.54, -2.29, 12.45], [-6.05, -1.39, 13.35], [-4.54, -3.68, 13.84], [-6.05, -4.59, 14.74], [-4.54, -0.9, 15.65], [-6.05, -3.2, 16.13], [-4.54, -2.29, 17.04], [-6.05, -1.39, 17.94], [-4.54, -3.68, 18.42], [-6.05, -4.59, 19.33], [-4.53, -0.94, 20.21], [-6.05, -3.24, 20.77], [-4.55, -2.31, 21.66], [-6.02, -1.29, 22.46], [-4.62, -3.65, 23.2], [-6.1, -4.72, 24.03], [-4.51, -0.89, 24.71], [-3.03, -2.95, 6.82], [-1.51, -2.35, 7.8], [-3.03, -1.28, 8.65], [-1.51, -3.63, 9.26], [-3.03, -4.58, 10.14], [-1.51, -0.93, 11.03], [-3.03, -3.21, 11.55], [-1.51, -2.29, 12.45], [-3.03, -1.39, 13.35], [-1.51, -3.68, 13.84], [-3.03, -4.59, 14.74], [-1.51, -0.9, 15.65], [-3.03, -3.2, 16.13], [-1.51, -2.29, 17.04], [-3.03, -1.39, 17.94], [-1.51, -3.68, 18.42], [-3.03, -4.59, 19.33], [-1.51, -0.94, 20.22], [-3.03, -3.25, 20.79], [-1.49, -2.31, 21.67], [-3.02, -1.37, 22.48], [-1.5, -3.67, 23.13], [-3.09, -4.54, 24.0], [-1.37, -1.17, 24.57], [-6.05, -7.53, 6.82], [-4.54, -6.94, 7.8], [-6.05, -5.86, 8.65], [-4.54, -8.22, 9.26], [-6.05, -9.17, 10.14], [-4.54, -5.51, 11.03], [-6.05, -7.8, 11.55], [-4.54, -6.88, 12.45], [-6.05, -5.97, 13.35], [-4.54, -8.27, 13.84], [-3.03, 0.0, 14.74], [-4.54, -5.49, 15.65], [-6.05, -7.78, 16.13], [-4.54, -6.88, 17.04], [-6.05, -5.97, 17.94], [-4.54, -8.27, 18.42], [-3.03, 0.0, 19.33], [-4.54, -5.51, 20.21], [-6.06, -7.79, 20.74], [-4.55, -6.85, 21.63], [-6.07, -5.93, 22.51], [-4.53, -8.21, 23.06], [-2.98, -0.02, 23.86], [-4.61, -5.9, 24.82], [-3.03, -7.53, 6.82], [-7.57, -6.94, 7.8], [-3.03, -5.86, 8.65], [-7.57, -8.22, 9.26], [-3.03, -9.17, 10.14], [-7.57, -5.51, 11.03], [-3.03, -7.8, 11.55], [-7.57, -6.88, 12.45], [-3.03, -5.97, 13.35], [-7.57, -8.27, 13.84], [0.0, 0.0, 14.74], [-7.57, -5.49, 15.65], [-3.03, -7.78, 16.13], [-7.57, -6.88, 17.04], [-3.03, -5.97, 17.94], [-7.57, -8.27, 18.42], [0.0, 0.0, 19.33], [-7.57, -5.5, 20.21], [-3.03, -7.79, 20.75], [-7.58, -6.84, 21.63], [-3.05, -5.89, 22.51], [-7.51, -8.14, 23.08], [-9.04, -9.05, 23.93], [-7.76, -5.59, 24.87], [-6.56, -3.2, 45.02], [-4.61, -3.21, 44.23], [-5.56, -5.04, 43.5], [-4.63, -3.2, 42.1], [-5.63, -5.04, 41.37], [-6.63, -3.2, 40.64], [-5.7, -5.04, 39.18], [-6.69, -3.2, 38.46], [-4.66, -3.2, 37.74], [-6.71, -3.2, 36.28], [-4.67, -3.2, 35.56], [-5.67, -5.04, 34.84], [-4.69, -3.2, 33.39], [-5.68, -5.03, 32.66], [-6.68, -3.2, 31.94], [-5.73, -5.04, 30.52], [-6.76, -3.17, 29.78], [-4.82, -3.37, 28.83], [-1.39, -3.04, 27.82], [-4.56, -3.11, 26.83], [-6.04, -4.01, 25.88], [-3.53, -5.04, 45.02], [-7.64, -5.04, 44.23], [-2.53, -6.87, 43.5], [-7.66, -5.04, 42.1], [-2.6, -6.87, 41.37], [-3.61, -5.04, 40.64], [-2.67, -6.87, 39.18], [-3.66, -5.03, 38.46], [-7.69, -5.04, 37.74], [-3.68, -5.04, 36.28], [-7.7, -5.03, 35.56], [-2.64, -6.87, 34.84], [-1.66, -5.04, 33.39], [-2.66, -6.87, 32.66], [-3.65, -5.04, 31.94], [-2.72, -6.87, 30.52], [-3.72, -5.1, 29.77], [-1.68, -5.12, 29.02], [-3.67, -5.23, 27.27], [-1.66, -4.82, 26.9], [-3.02, -7.95, 25.71], [-3.53, -8.71, 45.02], [-7.64, -8.71, 44.23], [-5.56, -1.37, 43.5], [-7.66, -8.71, 42.1], [-5.63, -1.37, 41.37], [-3.61, -8.71, 40.64], [-5.7, -1.37, 39.18], [-3.66, -8.7, 38.46], [-7.69, -8.7, 37.74], [-3.68, -8.7, 36.28], [-7.7, -8.7, 35.56], [-5.67, -1.37, 34.84], [-7.71, -8.7, 33.39], [-5.68, -1.37, 32.66], [-3.65, -8.7, 31.94], [-5.54, -1.36, 30.46], [-3.73, -8.71, 29.75], [-7.85, -8.5, 28.79], [-4.33, -8.85, 27.77], [-7.6, -8.78, 26.77], [-5.72, -1.39, 26.78], [-6.56, -6.87, 45.02], [-4.61, -6.88, 44.23], [-5.56, -8.71, 43.5], [-4.63, -6.87, 42.1], [-5.63, -8.7, 41.37], [-6.63, -6.87, 40.64], [-5.7, -8.7, 39.18], [-6.69, -6.87, 38.46], [-4.66, -6.87, 37.74], [-6.71, -6.87, 36.28], [-4.67, -6.87, 35.56], [-5.67, -8.7, 34.84], [-4.69, -6.87, 33.39], [-5.68, -8.7, 32.66], [-6.68, -6.87, 31.94], [-5.87, -8.63, 30.44], [-6.74, -6.83, 29.78], [-4.74, -6.8, 28.97], [-6.7, -6.67, 27.2], [-4.67, -7.08, 26.77], [-5.81, -8.61, 25.77], [-3.53, -1.37, 45.02], [-1.58, -1.38, 44.23], [-2.53, -3.21, 43.5], [-1.6, -1.37, 42.1], [-2.6, -3.2, 41.37], [-3.61, -1.37, 40.64], [-2.67, -3.2, 39.18], [-3.66, -1.37, 38.46], [-1.63, -1.37, 37.74], [-3.68, -1.37, 36.28], [-1.65, -1.37, 35.56], [-2.64, -3.2, 34.84], [-1.66, -1.37, 33.39], [-2.66, -3.2, 32.66], [-3.65, -1.37, 31.94], [-2.83, -3.28, 30.44], [-3.62, -1.38, 29.77], [-1.61, -1.35, 29.65], [-3.45, -1.34, 27.64], [-1.65, -1.37, 26.61], [-2.87, -3.26, 25.71]], "largest_force_eV_per_A": 0.054}, "notes_on_the_results": {"warnings": ["The joined cell has rearranged, moving an atom of O in HfO₂ by 1.2 Å, and another search could end elsewhere."]}, "run_times": ["structure search with the learned potential PET-MAD and D3 (201 atoms): 868 s on 16 vCPUs (AMD EPYC).", "r²SCAN+rVV10 potentials and edges of a bulk crystal in our DFT code, 2 runs (3 to 6 atoms): 3 to 7 s each on 16 vCPUs (AMD EPYC, Intel Xeon).", "HSE06 band edges of a bulk crystal in our DFT code, 2 runs (3 to 6 atoms): 5 to 8 s each on 16 vCPUs (Intel Xeon).", "r²SCAN+rVV10 relaxation of a slab in our DFT code, 3 runs (96 to 201 atoms): 70 to 733 s each on 16 vCPUs (AMD EPYC).", "r²SCAN+rVV10 single point of a slab in our DFT code, 3 runs (96 to 201 atoms): 27 to 163 s each on 16 vCPUs (AMD EPYC)."]}